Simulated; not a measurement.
{"series": "Diffusion of Mo along the Σ11 (113)[1-10] symmetric tilt boundary of metals", "what_changes": "the host", "about": "These values are gathered from the members' own records, and the series may have further members that aren't given here. A pair of members is compared in the methods that have both. The methods disagree on it if two put it in opposite orders, each by more than any stated margin, and it's otherwise too close to tell if one is within that margin. Signs are counted likewise. A percentage is null where the mean size is within the margin. Agreement between methods doesn't show that they're right.", "quantities": [{"quantity": "activation energy in the easiest direction, in eV", "methods_and_checks": ["r²SCAN forms and saddles in the DFT code, from a learned potential's search, with the other methods as single points on those structures, scaled to their own lattices. They're at 0 K, with one defect in a small periodic cell. Each activation energy counts from the lowest state in its own cell, so a boundary that binds the mover can have a higher one than the crystal and still carry more. H, B, C, N and O were made to travel only as interstitials. This sort missed its lab check, of activation energies in metals. Differences between guests in one metal were off by 0.41 eV, or 148% of their measured size. Differences between metals' self-diffusion were off by 0.50 eV, or 54% of their measured size. Most guests' measurements are of the triple product, which includes segregation, and were compared with the route's top over the guest in the perfect crystal. The median of three of our higher-energy boundaries stood for a polycrystal. Each was taken in its easiest direction, though a real polycrystal needs the harder ones too."], "members": [{"member": "Cu (fcc)", "r²SCAN": 1.45, "PBEsol": 1.64, "RPBE": 1.38}, {"member": "Rh (fcc)", "r²SCAN": 2.5, "PBEsol": 2.72, "RPBE": 2.34}, {"member": "Ir (fcc)", "r²SCAN": 2.78, "PBEsol": 3.05, "RPBE": 2.64}], "agreement": {"margin": 0.05, "all methods": {"on_each_member's_sign": {"agree": 3, "disagree": 0}, "on_each_pair's_order": {"agree": 3, "disagree": 0}}, "PBEsol against r²SCAN": {"on_each_member's_sign": {"agree": 3, "disagree": 0}, "on_each_pair's_order": {"agree": 3, "disagree": 0}, "mean_difference": 0.227, "mean_absolute_difference_as_percent_of_the_mean_size": 10.1, "mean_absolute_difference_in_changes_between_members_as_percent_of_their_mean_size": 6.0}, "RPBE against r²SCAN": {"on_each_member's_sign": {"agree": 3, "disagree": 0}, "on_each_pair's_order": {"agree": 3, "disagree": 0}, "mean_difference": -0.123, "mean_absolute_difference_as_percent_of_the_mean_size": 5.5, "mean_absolute_difference_in_changes_between_members_as_percent_of_their_mean_size": 6.8}}}, {"quantity": "segregation energy of the lowest state, in eV (negative where it's bound)", "methods_and_checks": ["r²SCAN forms and saddles in the DFT code, from a learned potential's search, with the other methods as single points on those structures, scaled to their own lattices. They're at 0 K, with one defect in a small periodic cell. Each activation energy counts from the lowest state in its own cell, so a boundary that binds the mover can have a higher one than the crystal and still carry more. H, B, C, N and O were made to travel only as interstitials. This sort missed its lab check, of activation energies in metals. Differences between guests in one metal were off by 0.41 eV, or 148% of their measured size. Differences between metals' self-diffusion were off by 0.50 eV, or 54% of their measured size. Most guests' measurements are of the triple product, which includes segregation, and were compared with the route's top over the guest in the perfect crystal. The median of three of our higher-energy boundaries stood for a polycrystal. Each was taken in its easiest direction, though a real polycrystal needs the harder ones too."], "members": [{"member": "Cu (fcc)", "r²SCAN": -0.19, "PBEsol": -0.19, "RPBE": -0.12}, {"member": "Rh (fcc)", "r²SCAN": -0.01, "PBEsol": -0.01, "RPBE": -0.01}, {"member": "Ir (fcc)", "r²SCAN": -0.04, "PBEsol": -0.05, "RPBE": -0.04}], "agreement": {"margin": 0.05, "all methods": {"on_each_member's_sign": {"agree": 1, "disagree": 0, "too_close_to_tell": 2}, "on_each_pair's_order": {"agree": 2, "disagree": 0, "too_close_to_tell": 1}}, "PBEsol against r²SCAN": {"on_each_member's_sign": {"agree": 1, "disagree": 0, "too_close_to_tell": 2}, "on_each_pair's_order": {"agree": 2, "disagree": 0, "too_close_to_tell": 1}, "mean_difference": -0.00333, "mean_absolute_difference_as_percent_of_the_mean_size": 4.2, "mean_absolute_difference_in_changes_between_members_as_percent_of_their_mean_size": 5.6}, "RPBE against r²SCAN": {"on_each_member's_sign": {"agree": 1, "disagree": 0, "too_close_to_tell": 2}, "on_each_pair's_order": {"agree": 2, "disagree": 0, "too_close_to_tell": 1}, "mean_difference": 0.0233, "mean_absolute_difference_as_percent_of_the_mean_size": 29.2, "mean_absolute_difference_in_changes_between_members_as_percent_of_their_mean_size": 38.9}}}, {"quantity": "activation energy in the easiest direction less the perfect crystal's, in eV", "methods_and_checks": ["r²SCAN forms and saddles in the DFT code, from a learned potential's search, with the other methods as single points on those structures, scaled to their own lattices. They're at 0 K, with one defect in a small periodic cell. Each activation energy counts from the lowest state in its own cell, so a boundary that binds the mover can have a higher one than the crystal and still carry more. H, B, C, N and O were made to travel only as interstitials. This sort missed its lab check, of activation energies in metals. Differences between guests in one metal were off by 0.41 eV, or 148% of their measured size. Differences between metals' self-diffusion were off by 0.50 eV, or 54% of their measured size. Most guests' measurements are of the triple product, which includes segregation, and were compared with the route's top over the guest in the perfect crystal. The median of three of our higher-energy boundaries stood for a polycrystal. Each was taken in its easiest direction, though a real polycrystal needs the harder ones too."], "members": [{"member": "Cu (fcc)", "r²SCAN": -0.52, "PBEsol": -0.53, "RPBE": -0.5}, {"member": "Rh (fcc)", "r²SCAN": -1.44, "PBEsol": -1.51, "RPBE": -1.34}, {"member": "Ir (fcc)", "r²SCAN": -1.85, "PBEsol": -1.92, "RPBE": -1.73}], "agreement": {"margin": 0.05, "all methods": {"on_each_member's_sign": {"agree": 3, "disagree": 0}, "on_each_pair's_order": {"agree": 3, "disagree": 0}}, "PBEsol against r²SCAN": {"on_each_member's_sign": {"agree": 3, "disagree": 0}, "on_each_pair's_order": {"agree": 3, "disagree": 0}, "mean_difference": -0.05, "mean_absolute_difference_as_percent_of_the_mean_size": 3.9, "mean_absolute_difference_in_changes_between_members_as_percent_of_their_mean_size": 4.5}, "RPBE against r²SCAN": {"on_each_member's_sign": {"agree": 3, "disagree": 0}, "on_each_pair's_order": {"agree": 3, "disagree": 0}, "mean_difference": 0.08, "mean_absolute_difference_as_percent_of_the_mean_size": 6.3, "mean_absolute_difference_in_changes_between_members_as_percent_of_their_mean_size": 7.5}}}, {"quantity": "activation energy of that mover's dilute flux in the easiest direction less the perfect crystal's, in eV (with the segregation energy counted)", "methods_and_checks": ["r²SCAN forms and saddles in the DFT code, from a learned potential's search, with the other methods as single points on those structures, scaled to their own lattices. They're at 0 K, with one defect in a small periodic cell. Each activation energy counts from the lowest state in its own cell, so a boundary that binds the mover can have a higher one than the crystal and still carry more. H, B, C, N and O were made to travel only as interstitials. This sort missed its lab check, of activation energies in metals. Differences between guests in one metal were off by 0.41 eV, or 148% of their measured size. Differences between metals' self-diffusion were off by 0.50 eV, or 54% of their measured size. Most guests' measurements are of the triple product, which includes segregation, and were compared with the route's top over the guest in the perfect crystal. The median of three of our higher-energy boundaries stood for a polycrystal. Each was taken in its easiest direction, though a real polycrystal needs the harder ones too."], "members": [{"member": "Cu (fcc)", "r²SCAN": -0.72, "PBEsol": -0.73, "RPBE": -0.61}, {"member": "Rh (fcc)", "r²SCAN": -1.45, "PBEsol": -1.52, "RPBE": -1.35}, {"member": "Ir (fcc)", "r²SCAN": -1.89, "PBEsol": -1.96, "RPBE": -1.77}], "agreement": {"margin": 0.05, "all methods": {"on_each_member's_sign": {"agree": 3, "disagree": 0}, "on_each_pair's_order": {"agree": 3, "disagree": 0}}, "PBEsol against r²SCAN": {"on_each_member's_sign": {"agree": 3, "disagree": 0}, "on_each_pair's_order": {"agree": 3, "disagree": 0}, "mean_difference": -0.05, "mean_absolute_difference_as_percent_of_the_mean_size": 3.7, "mean_absolute_difference_in_changes_between_members_as_percent_of_their_mean_size": 5.1}, "RPBE against r²SCAN": {"on_each_member's_sign": {"agree": 3, "disagree": 0}, "on_each_pair's_order": {"agree": 3, "disagree": 0}, "mean_difference": 0.11, "mean_absolute_difference_as_percent_of_the_mean_size": 8.1, "mean_absolute_difference_in_changes_between_members_as_percent_of_their_mean_size": 1.7}}}]}